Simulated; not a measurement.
{"series": "Thermal ALD on RhAl(110) with Al(N(CH3)2)3 and then H2", "what_changes": "the metal's precursor", "about": "These values are gathered from the members' own records, and the series may have further members that aren't given here. A pair of members is compared in the methods that have both. The methods disagree on it if two put it in opposite orders, each by more than any stated margin, and it's otherwise too close to tell if one is within that margin. Signs are counted likewise. A percentage is null where the mean size is within the margin. Agreement between methods doesn't show that they're right.", "quantities": [{"quantity": "the lowest temperature at which the film grows, limited or not, in K", "methods_and_checks": ["Our own mean-field simulations of thermal ALD on one face of the film, every 25 °C from 50 to 650 °C, with rate constants from plane-wave DFT: rev-vdW-DF2's structures and vibrations, and each functional's single points. The model has only the film's own surface and buries free carbon only where a quantity says so, so it can miss the decomposition that ends a real window. It assumes that by-products never return, so that an uphill cycle can run, that a dose of Si or B limits itself, and that just one layer of a compound film can react in a cycle, and mixes freely. It also assumes that H and a co-reactant's own species don't crowd the precursor's, though in DFT's layers they do. Many windows rest on that, so a note gives rev-vdW-DF2's value with shared crowding where it differs. Each cycle has its own list of steps, whose choice can change a carbon-bearing precursor's growth hundreds of times, and decide whether there is any. A full layer can jam, since a step's products need their whole size in it, which can give a false lack of growth. Growth can be very sensitive to those sizes: making one residue 7% smaller cut one cycle's a hundredfold, and giving fragments that differ only in H their own sizes, in place of one, moved some onsets by over 200 K, in several functionals alike. Growth counts as the film's where it's near its composition, the precursor doesn't go on depositing with its residues, and no one foreign solid stays favoured, with over one atom a nm² of its foreign elements on the face, through all the doses (in unlimited growth, the precursor's) of the last cycle, or of most of the last ones where they swing. One usually is after some dose, so a real film may be impure. Growth doesn't count as self-limited where a longer dose of the precursor, or of a co-reactant with Al or Zn, was found to raise the deposit steeply, to several layers. All four functionals put every checked deposition from a halide, a carbonyl or RuO4 too far uphill, by about half of its enthalpy's mean size, so a lack of growth, or etching, may be false even where they agree. This model missed our pass mark against published processes (70% of each outcome right, and temperatures within 50 K, better than guessing their median and 75% in order). So did an earlier version, whose cases guided its changes. It ran at its own doses, on flat faces, and is fitted to no case, but wasn't built blind to any. Growth counted, self-limited or not, at any temperature that the paper tried, unless one foreign solid stayed favoured. The figures are rev-vdW-DF2's. Its new cases are too few for a pass. Of 6 processes that grew the metal, it grew it in 3, but all of those are just old cases with one more dose. In 6 that grew an oxide or a nitride, it grew no metal, but nothing else either. For 7 precursors, its temperatures of decomposition were a mean 219 K from the published ones (42% of the absolute temperature; +162 K with its sign), or 120 K (23%; +40 K) if their carbon can become graphite, against 85 K for guessing their median. Many of the published ones are only upper bounds, and one is disputed. On the old cases, which are no test of the changes, it grew the metal in 19 of the 24 that did (RPBE in 4, and rev-vdW-DF2 in 2 if every adsorbate crowds every other), and wrongly in 3 of the 11 that didn't. It was off by 78 K (16%; +58 K) in 18 lowest reported temperatures of growth, against 47 K for guessing, and by 267 K (50%; +255 K) in 8 of decomposition, or 126 K (24%; +37 K) with graphite, against 86 K. Temperatures outside 50 to 650 °C count as those ends, and without graphite 9 of the 15 precursors didn't decompose below 650 °C. Most of the processes that grew the metal burn the ligands of Ru, Rh or Ir, and none confirms the model's growth from a chloride, or of a silicide or an aluminide. The model also missed our pass mark on published processes for Co, Cu, Ni, Pt, W and four nitrides, with no silicide or aluminide among them. They were listed beforehand, but the model was then changed after runs on closely related cycles, and a few weren't calculated. In rev-vdW-DF2 it grew the metal in 13 of 15 that did (7 if every adsorbate crowds every other, and 4 in RPBE), though two of those were only a Cu precursor's own decomposition. The count stayed at 13 until more of nitrogen's steps were added, which made it 14, but that came after these results had been seen, so the gain is no test. It grew the metal in just 2 of 12 more that had been set aside as poorer tests. It grew a conducting nitride in 2 of 10 that did, and only from 450 °C. Of 28 that gave an oxide, another nitride or nothing, it wrongly grew the conductor in 11 (4 with that crowding), and nothing in 14. With O₂ or O₃ as the only co-reactant, all 12 processes of Co, Cu, Ni and W really gave oxides, but it gave the metal in 7. It was off by a mean 122 K (23% of the absolute temperature; +89 K with its sign) in 11 lowest reported temperatures of growth, most of all on the nitrides, against 79 K for guessing their median. In 11 temperatures of decomposition, many only bounds and none on Cu or Ni, it was off by 264 K (51%; +264 K), or 135 K (26%; +84 K) with graphite, against 66 K. Those figures count as 650 °C the 2 that didn't grow below that, and the 7 that didn't decompose (1 with graphite)."], "members": [{"member": "Rh(C2H4)2Cp", "note": "None up to 923 K in RPBE. The cycles already deposit from 448 K in rev-vdW-DF2 (solid AlN), 523 K in r²SCAN+rVV10 (solid C) and 448 K in optB88-vdW (solid AlN), and only the favouring of that solid keeps this from counting. How much of it would form wasn't calculated. At 275 °C rev-vdW-DF2 favours solid C after Rh(C2H4)2Cp, by 0.49 eV an atom; and C after Al(N(CH3)2)3, by 1.18 eV an atom. The model keeps such atoms on top, for another dose to remove, so a real film may be less pure, or that solid. The precursor's carbon has no sink in the model's main runs, so any that stays shuts the face, and limits the growth by assumption. A lack of deposition by the precursor alone, or a window's upper end, is therefore no sign that it's stable. In the other limit, if its carbon can also become graphite with no barrier, which may be too easy, the precursor alone first goes on depositing at 425 °C in rev-vdW-DF2.", "rev-vdW-DF2": 548.0, "r²SCAN+rVV10": 548.0, "optB88-vdW": 573.0}, {"member": "Rh(CH2CHCH2)(CO)2", "note": "With shared crowding, 648 K. The cycles already deposit from 373 K in rev-vdW-DF2 (solid AlN) and 398 K in r²SCAN+rVV10 (solid AlN), and only the favouring of that solid keeps this from counting. How much of it would form wasn't calculated. At 350 °C rev-vdW-DF2 favours solid C after Rh(CH2CHCH2)(CO)2, by 1.91 eV an atom; and C after Al(N(CH3)2)3, by 1.48 eV an atom. The model keeps such atoms on top, for another dose to remove, so a real film may be less pure, or that solid. The precursor's carbon has no sink in the model's main runs, so any that stays shuts the face, and limits the growth by assumption. A lack of deposition by the precursor alone, or a window's upper end, is therefore no sign that it's stable. In the other limit, if its carbon can also become graphite with no barrier, which may be too easy, the precursor alone first goes on depositing at 375 °C in rev-vdW-DF2. At 225 and 375 °C in rev-vdW-DF2; 75 °C in optB88-vdW the cycles don't settle, but swing, and their mean is given. Such swings need the model's uniform layer, and may not be real. In rev-vdW-DF2 at 400 °C a dose converts or removes nearly all of the main solid in the one layer within reach, so with a deeper reach it might go on.", "rev-vdW-DF2": 498.0, "r²SCAN+rVV10": 673.0, "optB88-vdW": 398.0, "RPBE": 673.0}, {"member": "Rh(CH2CHCH2)3", "note": "None up to 923 K in RPBE. With shared crowding, 423 K. The cycles already deposit from 548 K in r²SCAN+rVV10 (solid C) and 448 K in optB88-vdW (solid AlN), and only the favouring of that solid keeps this from counting. How much of it would form wasn't calculated. At 300 °C rev-vdW-DF2 favours solid C after Rh(CH2CHCH2)3, by 1.25 eV an atom; and C after Al(N(CH3)2)3, by 1.58 eV an atom. The model keeps such atoms on top, for another dose to remove, so a real film may be less pure, or that solid. The precursor's carbon has no sink in the model's main runs, so any that stays shuts the face, and limits the growth by assumption. A lack of deposition by the precursor alone, or a window's upper end, is therefore no sign that it's stable. In the other limit, if its carbon can also become graphite with no barrier, which may be too easy, the precursor alone first goes on depositing at 325 °C in rev-vdW-DF2. In rev-vdW-DF2 at 350 °C a dose converts or removes nearly all of the main solid in the one layer within reach, so with a deeper reach it might go on.", "rev-vdW-DF2": 523.0, "r²SCAN+rVV10": 573.0, "optB88-vdW": 548.0}, {"member": "Rh(Me-amd)(CO)2", "note": "None up to 923 K in rev-vdW-DF2, r²SCAN+rVV10, optB88-vdW and RPBE. The cycles already deposit from 673 K in rev-vdW-DF2 (solid C), 748 K in r²SCAN+rVV10 (solid C) and 648 K in optB88-vdW (solid C), and only the favouring of that solid keeps this from counting. How much of it would form wasn't calculated. Any metal from the precursor by itself grows at this compound face's rates, though it would soon cover the face, so such growth may be false. As the precursor lands, a ligand already lets go of much of its hold on the metal, so its binding includes that, and its first barriers aren't those of the whole molecule. Whether a search finds such a form is partly chance, and can make similar precursors' binding differ by over 2 eV. The precursor's carbon has no sink in the model's main runs, so any that stays shuts the face, and limits the growth by assumption. A lack of deposition by the precursor alone, or a window's upper end, is therefore no sign that it's stable."}, {"member": "Rh(acac)(CO)2", "note": "None up to 923 K in rev-vdW-DF2, r²SCAN+rVV10, optB88-vdW and RPBE. The cycles already deposit from 398 K in rev-vdW-DF2 (solid Al2O3), 548 K in r²SCAN+rVV10 (solid Al2O3) and 373 K in optB88-vdW (solid Al2O3), and only the favouring of that solid keeps this from counting. How much of it would form wasn't calculated. The precursor's carbon has no sink in the model's main runs, so any that stays shuts the face, and limits the growth by assumption. A lack of deposition by the precursor alone, or a window's upper end, is therefore no sign that it's stable. In the other limit, if its carbon can also become graphite with no barrier, which may be too easy, the precursor alone still stops up to 650 °C in rev-vdW-DF2. Other residues, or fragments that don't reach bare C, can still shut the face, so that is no sign of stability either. At 325 to 400 °C in rev-vdW-DF2; 200 to 225 and 325 to 400 °C in r²SCAN+rVV10 the cycles don't settle, but swing, and their mean is given. Such swings need the model's uniform layer, and may not be real. In rev-vdW-DF2 at 400 °C a dose converts or removes nearly all of the main solid in the one layer within reach, so with a deeper reach it might go on. Near or below the simulated amounts of O*, DFT's layers rebuild the face or react, so their saturation is unsure, and a real face may go on reacting."}, {"member": "Rh(acac)3", "note": "None up to 923 K in rev-vdW-DF2, r²SCAN+rVV10, optB88-vdW and RPBE. The precursor's carbon has no sink in the model's main runs, so any that stays shuts the face, and limits the growth by assumption. A lack of deposition by the precursor alone, or a window's upper end, is therefore no sign that it's stable. In the other limit, if its carbon can also become graphite with no barrier, which may be too easy, the precursor alone still stops up to 650 °C in rev-vdW-DF2. Other residues, or fragments that don't reach bare C, can still shut the face, so that is no sign of stability either."}, {"member": "RhCl3", "note": "None up to 923 K in RPBE. With shared crowding, 448 K. The cycles already deposit from 423 K in r²SCAN+rVV10 (solid AlN) and 398 K in optB88-vdW (solid AlN), and only the favouring of that solid keeps this from counting. How much of it would form wasn't calculated. The model keeps such atoms on top, for another dose to remove, so a real film may be less pure, or that solid. Any metal from the precursor by itself grows at this compound face's rates, though it would soon cover the face, so such growth may be false. In rev-vdW-DF2, if it is as volatile as RhI3, RhCl3's dose is over 10,000 times its vapour pressure at 50 to 575 °C, so it would probably just condense there. The model doesn't let it, so any growth there may be false. Such swings need the model's uniform layer, and may not be real. Near or below the simulated amounts of Cl*, DFT's layers rebuild the face or react, so their saturation is unsure, and a real face may go on reacting.", "rev-vdW-DF2": 373.0, "r²SCAN+rVV10": 573.0, "optB88-vdW": 523.0}, {"member": "RhCp(CO)2", "note": "None up to 923 K in RPBE. With shared crowding, none. The cycles already deposit from 573 K in RPBE (solid C), and only the favouring of that solid keeps this from counting. How much of it would form wasn't calculated. At 275 °C, in most or all of the last cycles, rev-vdW-DF2 favours solid C after RhCp(CO)2, by 0.81 eV an atom; and C after Al(N(CH3)2)3, by 1.04 eV an atom. The model keeps such atoms on top, for another dose to remove, so a real film may be less pure, or that solid. The precursor's carbon has no sink in the model's main runs, so any that stays shuts the face, and limits the growth by assumption. A lack of deposition by the precursor alone, or a window's upper end, is therefore no sign that it's stable. In the other limit, if its carbon can also become graphite with no barrier, which may be too easy, the precursor alone first goes on depositing at 475 °C in rev-vdW-DF2. Such swings need the model's uniform layer, and may not be real. In rev-vdW-DF2 at 375 to 400 °C a dose converts or removes nearly all of the main solid in the one layer within reach, so with a deeper reach it might go on.", "rev-vdW-DF2": 348.0, "r²SCAN+rVV10": 373.0, "optB88-vdW": 448.0}, {"member": "RhF6", "note": "None up to 923 K in RPBE. With shared crowding, none. At 350 °C, in most or all of the last cycles, rev-vdW-DF2 favours solid AlF3 after RhF6, by 1.16 eV an atom; and AlF3 after Al(N(CH3)2)3, by 1.87 eV an atom. The model keeps such atoms on top, for another dose to remove, so a real film may be less pure, or that solid. That rate is an upper bound, and the pressure can be several powers of ten off, so any etching, onset or end of growth there is unsure. At 350 to 375 °C in rev-vdW-DF2; 375 to 400 °C in r²SCAN+rVV10; 375 to 400 °C in optB88-vdW the cycles don't settle, but swing, and their mean is given. Such swings need the model's uniform layer, and may not be real. In rev-vdW-DF2 at 350 to 400 °C a dose converts or removes nearly all of the main solid in the one layer within reach, so with a deeper reach it might go on. Near or below the simulated amounts of F*, DFT's layers rebuild the face or react, so their saturation is unsure, and a real face may go on reacting.", "rev-vdW-DF2": 623.0, "r²SCAN+rVV10": 673.0, "optB88-vdW": 423.0}, {"member": "RhH(PF3)4", "note": "None up to 923 K in rev-vdW-DF2, r²SCAN+rVV10, optB88-vdW and RPBE. The cycles already deposit from 498 K in r²SCAN+rVV10 (solid C), and only the favouring of that solid keeps this from counting. How much of it would form wasn't calculated. Any metal from the precursor by itself grows at this compound face's rates, though it would soon cover the face, so such growth may be false. AlF or AlF3 leaves as fast as its vapour pressure in the model allows at 375 °C in rev-vdW-DF2; 425 to 475 °C in r²SCAN+rVV10; 425 °C in optB88-vdW. That rate is an upper bound, and the pressure can be several powers of ten off, so any etching, onset or end of growth there is unsure."}, {"member": "[RhCl(CO)2]2", "note": "None up to 923 K in RPBE. With shared crowding, 548 K. The cycles already deposit from 423 K in rev-vdW-DF2 (solid AlN) and 448 K in r²SCAN+rVV10 (solid AlN), and only the favouring of that solid keeps this from counting. How much of it would form wasn't calculated. At 250 °C rev-vdW-DF2 favours solid C after [RhCl(CO)2]2, by 1.90 eV an atom; and C after Al(N(CH3)2)3, by 1.45 eV an atom. The model keeps such atoms on top, for another dose to remove, so a real film may be less pure, or that solid. Any metal from the precursor by itself grows at this compound face's rates, though it would soon cover the face, so such growth may be false. The precursor's carbon has no sink in the model's main runs, so any that stays shuts the face, and limits the growth by assumption. A lack of deposition by the precursor alone, or a window's upper end, is therefore no sign that it's stable. In the other limit, if its carbon can also become graphite with no barrier, which may be too easy, the precursor alone first goes on depositing at 250 °C in rev-vdW-DF2. RhCl3 (which is assumed to be as volatile as RhI3) leaves as fast as its vapour pressure in the model allows at 475 to 575 °C in rev-vdW-DF2; 550 to 650 °C in r²SCAN+rVV10; 525 to 600 °C in optB88-vdW. That rate is an upper bound, and the pressure can be several powers of ten off, so any etching, onset or end of growth there is unsure. Such swings need the model's uniform layer, and may not be real. In rev-vdW-DF2 at 325 to 400 °C a dose converts or removes nearly all of the main solid in the one layer within reach, so with a deeper reach it might go on.", "rev-vdW-DF2": 523.0, "r²SCAN+rVV10": 573.0, "optB88-vdW": 398.0}, {"member": "[RhCl(PF3)2]2", "note": "None up to 923 K in optB88-vdW. With shared crowding, 673 K. The cycles already deposit from 348 K in rev-vdW-DF2 (solid AlN), 423 K in r²SCAN+rVV10 (solid AlN) and 398 K in optB88-vdW (solid AlN), and only the favouring of that solid keeps this from counting. How much of it would form wasn't calculated. At 275 °C rev-vdW-DF2 favours solid Rh2P after [RhCl(PF3)2]2, by 0.67 eV an atom; and C after Al(N(CH3)2)3, by 1.48 eV an atom; and AlP after H2, by 0.10 eV an atom. The model keeps such atoms on top, for another dose to remove, so a real film may be less pure, or that solid. Any metal from the precursor by itself grows at this compound face's rates, though it would soon cover the face, so such growth may be false. AlCl3 or AlF3 leaves as fast as its vapour pressure in the model allows at 50 and 500 to 575 °C in r²SCAN+rVV10; 425 to 450 °C in optB88-vdW. That rate is an upper bound, and the pressure can be several powers of ten off, so any etching, onset or end of growth there is unsure. At 175 °C in rev-vdW-DF2; 175 to 200 °C in r²SCAN+rVV10; 175 °C in optB88-vdW; 375 °C in RPBE the cycles don't settle, but swing, and their mean is given. Such swings need the model's uniform layer, and may not be real. In rev-vdW-DF2 at 325 to 400 °C a dose converts or removes nearly all of the main solid in the one layer within reach, so with a deeper reach it might go on.", "rev-vdW-DF2": 523.0, "r²SCAN+rVV10": 548.0, "RPBE": 623.0}], "agreement": {"all methods but RPBE": {"on_each_member's_sign": {"agree": 8, "disagree": 0}, "on_each_pair's_order": {"agree": 4, "disagree": 9, "too_close_to_tell": 15}}, "all methods": {"on_each_member's_sign": {"agree": 8, "disagree": 0}, "on_each_pair's_order": {"agree": 4, "disagree": 9, "too_close_to_tell": 15}}, "r²SCAN+rVV10 against rev-vdW-DF2": {"on_each_member's_sign": {"agree": 8, "disagree": 0}, "on_each_pair's_order": {"agree": 12, "disagree": 1, "too_close_to_tell": 15}, "mean_difference": 71.9, "mean_absolute_difference_as_percent_of_the_mean_size": 14.5, "mean_absolute_difference_in_changes_between_members_as_percent_of_their_mean_size": 77.4}, "optB88-vdW against rev-vdW-DF2": {"on_each_member's_sign": {"agree": 7, "disagree": 0}, "on_each_pair's_order": {"agree": 4, "disagree": 7, "too_close_to_tell": 10}, "mean_difference": -17.9, "mean_absolute_difference_as_percent_of_the_mean_size": 21.1, "mean_absolute_difference_in_changes_between_members_as_percent_of_their_mean_size": 135.4}, "RPBE against rev-vdW-DF2": {"on_each_member's_sign": {"agree": 2, "disagree": 0}, "on_each_pair's_order": {"agree": 0, "disagree": 0, "too_close_to_tell": 1}, "mean_difference": 138.0, "mean_absolute_difference_as_percent_of_the_mean_size": 26.9, "mean_absolute_difference_in_changes_between_members_as_percent_of_their_mean_size": null}}}, {"quantity": "the lowest temperature at which the precursor by itself goes on depositing its metal, or a carbide, nitride, oxide or phosphide of it, in K", "methods_and_checks": ["Our own mean-field simulations of thermal ALD on one face of the film, every 25 °C from 50 to 650 °C, with rate constants from plane-wave DFT: rev-vdW-DF2's structures and vibrations, and each functional's single points. The model has only the film's own surface and buries free carbon only where a quantity says so, so it can miss the decomposition that ends a real window. It assumes that by-products never return, so that an uphill cycle can run, that a dose of Si or B limits itself, and that just one layer of a compound film can react in a cycle, and mixes freely. It also assumes that H and a co-reactant's own species don't crowd the precursor's, though in DFT's layers they do. Many windows rest on that, so a note gives rev-vdW-DF2's value with shared crowding where it differs. Each cycle has its own list of steps, whose choice can change a carbon-bearing precursor's growth hundreds of times, and decide whether there is any. A full layer can jam, since a step's products need their whole size in it, which can give a false lack of growth. Growth can be very sensitive to those sizes: making one residue 7% smaller cut one cycle's a hundredfold, and giving fragments that differ only in H their own sizes, in place of one, moved some onsets by over 200 K, in several functionals alike. Growth counts as the film's where it's near its composition, the precursor doesn't go on depositing with its residues, and no one foreign solid stays favoured, with over one atom a nm² of its foreign elements on the face, through all the doses (in unlimited growth, the precursor's) of the last cycle, or of most of the last ones where they swing. One usually is after some dose, so a real film may be impure. Growth doesn't count as self-limited where a longer dose of the precursor, or of a co-reactant with Al or Zn, was found to raise the deposit steeply, to several layers. All four functionals put every checked deposition from a halide, a carbonyl or RuO4 too far uphill, by about half of its enthalpy's mean size, so a lack of growth, or etching, may be false even where they agree. This model missed our pass mark against published processes (70% of each outcome right, and temperatures within 50 K, better than guessing their median and 75% in order). So did an earlier version, whose cases guided its changes. It ran at its own doses, on flat faces, and is fitted to no case, but wasn't built blind to any. Growth counted, self-limited or not, at any temperature that the paper tried, unless one foreign solid stayed favoured. The figures are rev-vdW-DF2's. Its new cases are too few for a pass. Of 6 processes that grew the metal, it grew it in 3, but all of those are just old cases with one more dose. In 6 that grew an oxide or a nitride, it grew no metal, but nothing else either. For 7 precursors, its temperatures of decomposition were a mean 219 K from the published ones (42% of the absolute temperature; +162 K with its sign), or 120 K (23%; +40 K) if their carbon can become graphite, against 85 K for guessing their median. Many of the published ones are only upper bounds, and one is disputed. On the old cases, which are no test of the changes, it grew the metal in 19 of the 24 that did (RPBE in 4, and rev-vdW-DF2 in 2 if every adsorbate crowds every other), and wrongly in 3 of the 11 that didn't. It was off by 78 K (16%; +58 K) in 18 lowest reported temperatures of growth, against 47 K for guessing, and by 267 K (50%; +255 K) in 8 of decomposition, or 126 K (24%; +37 K) with graphite, against 86 K. Temperatures outside 50 to 650 °C count as those ends, and without graphite 9 of the 15 precursors didn't decompose below 650 °C. Most of the processes that grew the metal burn the ligands of Ru, Rh or Ir, and none confirms the model's growth from a chloride, or of a silicide or an aluminide. The model also missed our pass mark on published processes for Co, Cu, Ni, Pt, W and four nitrides, with no silicide or aluminide among them. They were listed beforehand, but the model was then changed after runs on closely related cycles, and a few weren't calculated. In rev-vdW-DF2 it grew the metal in 13 of 15 that did (7 if every adsorbate crowds every other, and 4 in RPBE), though two of those were only a Cu precursor's own decomposition. The count stayed at 13 until more of nitrogen's steps were added, which made it 14, but that came after these results had been seen, so the gain is no test. It grew the metal in just 2 of 12 more that had been set aside as poorer tests. It grew a conducting nitride in 2 of 10 that did, and only from 450 °C. Of 28 that gave an oxide, another nitride or nothing, it wrongly grew the conductor in 11 (4 with that crowding), and nothing in 14. With O₂ or O₃ as the only co-reactant, all 12 processes of Co, Cu, Ni and W really gave oxides, but it gave the metal in 7. It was off by a mean 122 K (23% of the absolute temperature; +89 K with its sign) in 11 lowest reported temperatures of growth, most of all on the nitrides, against 79 K for guessing their median. In 11 temperatures of decomposition, many only bounds and none on Cu or Ni, it was off by 264 K (51%; +264 K), or 135 K (26%; +84 K) with graphite, against 66 K. Those figures count as 650 °C the 2 that didn't grow below that, and the 7 that didn't decompose (1 with graphite)."], "members": [{"member": "Rh(C2H4)2Cp", "note": "No temperature can be given in rev-vdW-DF2, r²SCAN+rVV10, optB88-vdW and RPBE. The precursor's carbon has no sink in the model's main runs, so any that stays shuts the face, and limits the growth by assumption. A lack of deposition by the precursor alone, or a window's upper end, is therefore no sign that it's stable. In the other limit, if its carbon can also become graphite with no barrier, which may be too easy, the precursor alone first goes on depositing at 425 °C in rev-vdW-DF2."}, {"member": "Rh(CH2CHCH2)(CO)2", "note": "No temperature can be given in rev-vdW-DF2, r²SCAN+rVV10, optB88-vdW and RPBE. With shared crowding, 623 K. The precursor's carbon has no sink in the model's main runs, so any that stays shuts the face, and limits the growth by assumption. A lack of deposition by the precursor alone, or a window's upper end, is therefore no sign that it's stable. In the other limit, if its carbon can also become graphite with no barrier, which may be too easy, the precursor alone first goes on depositing at 375 °C in rev-vdW-DF2."}, {"member": "Rh(CH2CHCH2)3", "note": "No temperature can be given in rev-vdW-DF2, r²SCAN+rVV10, optB88-vdW and RPBE. The precursor's carbon has no sink in the model's main runs, so any that stays shuts the face, and limits the growth by assumption. A lack of deposition by the precursor alone, or a window's upper end, is therefore no sign that it's stable. In the other limit, if its carbon can also become graphite with no barrier, which may be too easy, the precursor alone first goes on depositing at 325 °C in rev-vdW-DF2."}, {"member": "Rh(Me-amd)(CO)2", "note": "Any metal from the precursor by itself grows at this compound face's rates, though it would soon cover the face, so such growth may be false. As the precursor lands, a ligand already lets go of much of its hold on the metal, so its binding includes that, and its first barriers aren't those of the whole molecule. Whether a search finds such a form is partly chance, and can make similar precursors' binding differ by over 2 eV. The precursor's carbon has no sink in the model's main runs, so any that stays shuts the face, and limits the growth by assumption. A lack of deposition by the precursor alone, or a window's upper end, is therefore no sign that it's stable.", "rev-vdW-DF2": 373.0, "r²SCAN+rVV10": 373.0, "optB88-vdW": 348.0, "RPBE": 348.0}, {"member": "Rh(acac)(CO)2", "note": "No temperature can be given in rev-vdW-DF2, r²SCAN+rVV10, optB88-vdW and RPBE. The precursor's carbon has no sink in the model's main runs, so any that stays shuts the face, and limits the growth by assumption. A lack of deposition by the precursor alone, or a window's upper end, is therefore no sign that it's stable. In the other limit, if its carbon can also become graphite with no barrier, which may be too easy, the precursor alone still stops up to 650 °C in rev-vdW-DF2. Other residues, or fragments that don't reach bare C, can still shut the face, so that is no sign of stability either. Near or below the simulated amounts of O*, DFT's layers rebuild the face or react, so their saturation is unsure, and a real face may go on reacting."}, {"member": "Rh(acac)3", "note": "No temperature can be given in rev-vdW-DF2, r²SCAN+rVV10, optB88-vdW and RPBE. The precursor's carbon has no sink in the model's main runs, so any that stays shuts the face, and limits the growth by assumption. A lack of deposition by the precursor alone, or a window's upper end, is therefore no sign that it's stable. In the other limit, if its carbon can also become graphite with no barrier, which may be too easy, the precursor alone still stops up to 650 °C in rev-vdW-DF2. Other residues, or fragments that don't reach bare C, can still shut the face, so that is no sign of stability either."}, {"member": "RhCl3", "note": "Any metal from the precursor by itself grows at this compound face's rates, though it would soon cover the face, so such growth may be false. In rev-vdW-DF2, if it is as volatile as RhI3, RhCl3's dose is over 10,000 times its vapour pressure at 50 to 575 °C, so it would probably just condense there. The model doesn't let it, so any growth there may be false. Near or below the simulated amounts of Cl*, DFT's layers rebuild the face or react, so their saturation is unsure, and a real face may go on reacting.", "rev-vdW-DF2": 448.0, "r²SCAN+rVV10": 523.0, "optB88-vdW": 473.0, "RPBE": 398.0}, {"member": "RhCp(CO)2", "note": "No temperature can be given in rev-vdW-DF2, r²SCAN+rVV10, optB88-vdW and RPBE. The precursor's carbon has no sink in the model's main runs, so any that stays shuts the face, and limits the growth by assumption. A lack of deposition by the precursor alone, or a window's upper end, is therefore no sign that it's stable. In the other limit, if its carbon can also become graphite with no barrier, which may be too easy, the precursor alone first goes on depositing at 475 °C in rev-vdW-DF2."}, {"member": "RhF6", "note": "None up to 923 K in rev-vdW-DF2, r²SCAN+rVV10, optB88-vdW and RPBE. That rate is an upper bound, and the pressure can be several powers of ten off, so any etching, onset or end of growth there is unsure. Near or below the simulated amounts of F*, DFT's layers rebuild the face or react, so their saturation is unsure, and a real face may go on reacting."}, {"member": "RhH(PF3)4", "note": "None up to 923 K in rev-vdW-DF2, optB88-vdW and RPBE. Any metal from the precursor by itself grows at this compound face's rates, though it would soon cover the face, so such growth may be false. AlF3 leaves as fast as its vapour pressure in the model allows at 375 °C in rev-vdW-DF2; 425 °C in optB88-vdW. That rate is an upper bound, and the pressure can be several powers of ten off, so any etching, onset or end of growth there is unsure.", "r²SCAN+rVV10": 473.0}, {"member": "[RhCl(CO)2]2", "note": "Any metal from the precursor by itself grows at this compound face's rates, though it would soon cover the face, so such growth may be false. The precursor's carbon has no sink in the model's main runs, so any that stays shuts the face, and limits the growth by assumption. A lack of deposition by the precursor alone, or a window's upper end, is therefore no sign that it's stable. In the other limit, if its carbon can also become graphite with no barrier, which may be too easy, the precursor alone first goes on depositing at 250 °C in rev-vdW-DF2. RhCl3 (which is assumed to be as volatile as RhI3) leaves as fast as its vapour pressure in the model allows at 475 to 575 °C in rev-vdW-DF2; 550 to 650 °C in r²SCAN+rVV10; 525 to 600 °C in optB88-vdW. That rate is an upper bound, and the pressure can be several powers of ten off, so any etching, onset or end of growth there is unsure.", "rev-vdW-DF2": 523.0, "r²SCAN+rVV10": 573.0, "optB88-vdW": 548.0, "RPBE": 498.0}, {"member": "[RhCl(PF3)2]2", "note": "Any metal from the precursor by itself grows at this compound face's rates, though it would soon cover the face, so such growth may be false.", "rev-vdW-DF2": 673.0, "r²SCAN+rVV10": 748.0, "optB88-vdW": 673.0, "RPBE": 673.0}], "agreement": {"all methods but RPBE": {"on_each_member's_sign": {"agree": 4, "disagree": 0}, "on_each_pair's_order": {"agree": 6, "disagree": 0}}, "all methods": {"on_each_member's_sign": {"agree": 4, "disagree": 0}, "on_each_pair's_order": {"agree": 6, "disagree": 0}}, "rev-vdW-DF2 against r²SCAN+rVV10": {"on_each_member's_sign": {"agree": 4, "disagree": 0}, "on_each_pair's_order": {"agree": 6, "disagree": 0}, "mean_difference": -50.0, "mean_absolute_difference_as_percent_of_the_mean_size": 9.0, "mean_absolute_difference_in_changes_between_members_as_percent_of_their_mean_size": 21.3}, "optB88-vdW against r²SCAN+rVV10": {"on_each_member's_sign": {"agree": 4, "disagree": 0}, "on_each_pair's_order": {"agree": 6, "disagree": 0}, "mean_difference": -43.8, "mean_absolute_difference_as_percent_of_the_mean_size": 7.9, "mean_absolute_difference_in_changes_between_members_as_percent_of_their_mean_size": 14.9}, "RPBE against r²SCAN+rVV10": {"on_each_member's_sign": {"agree": 4, "disagree": 0}, "on_each_pair's_order": {"agree": 6, "disagree": 0}, "mean_absolute_difference_as_percent_of_the_mean_size": 13.5, "mean_absolute_difference_in_changes_between_members_as_percent_of_their_mean_size": 25.5}}}, {"quantity": "the lowest temperature at which one dose of the precursor by itself leaves a C atom a nm² in broken ligands, in K", "methods_and_checks": ["Our own mean-field simulations of thermal ALD on one face of the film, every 25 °C from 50 to 650 °C, with rate constants from plane-wave DFT: rev-vdW-DF2's structures and vibrations, and each functional's single points. The model has only the film's own surface and buries free carbon only where a quantity says so, so it can miss the decomposition that ends a real window. It assumes that by-products never return, so that an uphill cycle can run, that a dose of Si or B limits itself, and that just one layer of a compound film can react in a cycle, and mixes freely. It also assumes that H and a co-reactant's own species don't crowd the precursor's, though in DFT's layers they do. Many windows rest on that, so a note gives rev-vdW-DF2's value with shared crowding where it differs. Each cycle has its own list of steps, whose choice can change a carbon-bearing precursor's growth hundreds of times, and decide whether there is any. A full layer can jam, since a step's products need their whole size in it, which can give a false lack of growth. Growth can be very sensitive to those sizes: making one residue 7% smaller cut one cycle's a hundredfold, and giving fragments that differ only in H their own sizes, in place of one, moved some onsets by over 200 K, in several functionals alike. Growth counts as the film's where it's near its composition, the precursor doesn't go on depositing with its residues, and no one foreign solid stays favoured, with over one atom a nm² of its foreign elements on the face, through all the doses (in unlimited growth, the precursor's) of the last cycle, or of most of the last ones where they swing. One usually is after some dose, so a real film may be impure. Growth doesn't count as self-limited where a longer dose of the precursor, or of a co-reactant with Al or Zn, was found to raise the deposit steeply, to several layers. All four functionals put every checked deposition from a halide, a carbonyl or RuO4 too far uphill, by about half of its enthalpy's mean size, so a lack of growth, or etching, may be false even where they agree. This model missed our pass mark against published processes (70% of each outcome right, and temperatures within 50 K, better than guessing their median and 75% in order). So did an earlier version, whose cases guided its changes. It ran at its own doses, on flat faces, and is fitted to no case, but wasn't built blind to any. Growth counted, self-limited or not, at any temperature that the paper tried, unless one foreign solid stayed favoured. The figures are rev-vdW-DF2's. Its new cases are too few for a pass. Of 6 processes that grew the metal, it grew it in 3, but all of those are just old cases with one more dose. In 6 that grew an oxide or a nitride, it grew no metal, but nothing else either. For 7 precursors, its temperatures of decomposition were a mean 219 K from the published ones (42% of the absolute temperature; +162 K with its sign), or 120 K (23%; +40 K) if their carbon can become graphite, against 85 K for guessing their median. Many of the published ones are only upper bounds, and one is disputed. On the old cases, which are no test of the changes, it grew the metal in 19 of the 24 that did (RPBE in 4, and rev-vdW-DF2 in 2 if every adsorbate crowds every other), and wrongly in 3 of the 11 that didn't. It was off by 78 K (16%; +58 K) in 18 lowest reported temperatures of growth, against 47 K for guessing, and by 267 K (50%; +255 K) in 8 of decomposition, or 126 K (24%; +37 K) with graphite, against 86 K. Temperatures outside 50 to 650 °C count as those ends, and without graphite 9 of the 15 precursors didn't decompose below 650 °C. Most of the processes that grew the metal burn the ligands of Ru, Rh or Ir, and none confirms the model's growth from a chloride, or of a silicide or an aluminide. The model also missed our pass mark on published processes for Co, Cu, Ni, Pt, W and four nitrides, with no silicide or aluminide among them. They were listed beforehand, but the model was then changed after runs on closely related cycles, and a few weren't calculated. In rev-vdW-DF2 it grew the metal in 13 of 15 that did (7 if every adsorbate crowds every other, and 4 in RPBE), though two of those were only a Cu precursor's own decomposition. The count stayed at 13 until more of nitrogen's steps were added, which made it 14, but that came after these results had been seen, so the gain is no test. It grew the metal in just 2 of 12 more that had been set aside as poorer tests. It grew a conducting nitride in 2 of 10 that did, and only from 450 °C. Of 28 that gave an oxide, another nitride or nothing, it wrongly grew the conductor in 11 (4 with that crowding), and nothing in 14. With O₂ or O₃ as the only co-reactant, all 12 processes of Co, Cu, Ni and W really gave oxides, but it gave the metal in 7. It was off by a mean 122 K (23% of the absolute temperature; +89 K with its sign) in 11 lowest reported temperatures of growth, most of all on the nitrides, against 79 K for guessing their median. In 11 temperatures of decomposition, many only bounds and none on Cu or Ni, it was off by 264 K (51%; +264 K), or 135 K (26%; +84 K) with graphite, against 66 K. Those figures count as 650 °C the 2 that didn't grow below that, and the 7 that didn't decompose (1 with graphite)."], "members": [{"member": "Rh(C2H4)2Cp", "note": "None up to 923 K in RPBE. Perhaps lower in rev-vdW-DF2, r²SCAN+rVV10 and optB88-vdW. The precursor's carbon has no sink in the model's main runs, so any that stays shuts the face, and limits the growth by assumption. A lack of deposition by the precursor alone, or a window's upper end, is therefore no sign that it's stable. In the other limit, if its carbon can also become graphite with no barrier, which may be too easy, the precursor alone first goes on depositing at 425 °C in rev-vdW-DF2.", "rev-vdW-DF2": 323.0, "r²SCAN+rVV10": 323.0, "optB88-vdW": 323.0}, {"member": "Rh(CH2CHCH2)(CO)2", "note": "With shared crowding, 423 K. The precursor's carbon has no sink in the model's main runs, so any that stays shuts the face, and limits the growth by assumption. A lack of deposition by the precursor alone, or a window's upper end, is therefore no sign that it's stable. In the other limit, if its carbon can also become graphite with no barrier, which may be too easy, the precursor alone first goes on depositing at 375 °C in rev-vdW-DF2.", "rev-vdW-DF2": 398.0, "r²SCAN+rVV10": 348.0, "optB88-vdW": 423.0, "RPBE": 398.0}, {"member": "Rh(CH2CHCH2)3", "note": "None up to 923 K in RPBE. Perhaps lower in rev-vdW-DF2, r²SCAN+rVV10 and optB88-vdW. The precursor's carbon has no sink in the model's main runs, so any that stays shuts the face, and limits the growth by assumption. A lack of deposition by the precursor alone, or a window's upper end, is therefore no sign that it's stable. In the other limit, if its carbon can also become graphite with no barrier, which may be too easy, the precursor alone first goes on depositing at 325 °C in rev-vdW-DF2.", "rev-vdW-DF2": 323.0, "r²SCAN+rVV10": 323.0, "optB88-vdW": 323.0}, {"member": "Rh(Me-amd)(CO)2", "note": "With shared crowding, 323 K. Any metal from the precursor by itself grows at this compound face's rates, though it would soon cover the face, so such growth may be false. As the precursor lands, a ligand already lets go of much of its hold on the metal, so its binding includes that, and its first barriers aren't those of the whole molecule. Whether a search finds such a form is partly chance, and can make similar precursors' binding differ by over 2 eV. The precursor's carbon has no sink in the model's main runs, so any that stays shuts the face, and limits the growth by assumption. A lack of deposition by the precursor alone, or a window's upper end, is therefore no sign that it's stable.", "rev-vdW-DF2": 448.0, "r²SCAN+rVV10": 548.0, "optB88-vdW": 398.0, "RPBE": 773.0}, {"member": "Rh(acac)(CO)2", "note": "Perhaps lower in rev-vdW-DF2, r²SCAN+rVV10, optB88-vdW and RPBE. The precursor's carbon has no sink in the model's main runs, so any that stays shuts the face, and limits the growth by assumption. A lack of deposition by the precursor alone, or a window's upper end, is therefore no sign that it's stable. In the other limit, if its carbon can also become graphite with no barrier, which may be too easy, the precursor alone still stops up to 650 °C in rev-vdW-DF2. Other residues, or fragments that don't reach bare C, can still shut the face, so that is no sign of stability either. Near or below the simulated amounts of O*, DFT's layers rebuild the face or react, so their saturation is unsure, and a real face may go on reacting.", "rev-vdW-DF2": 323.0, "r²SCAN+rVV10": 323.0, "optB88-vdW": 323.0, "RPBE": 323.0}, {"member": "Rh(acac)3", "note": "None up to 923 K in RPBE. Perhaps lower in optB88-vdW. The precursor's carbon has no sink in the model's main runs, so any that stays shuts the face, and limits the growth by assumption. A lack of deposition by the precursor alone, or a window's upper end, is therefore no sign that it's stable. In the other limit, if its carbon can also become graphite with no barrier, which may be too easy, the precursor alone still stops up to 650 °C in rev-vdW-DF2. Other residues, or fragments that don't reach bare C, can still shut the face, so that is no sign of stability either.", "rev-vdW-DF2": 348.0, "r²SCAN+rVV10": 373.0, "optB88-vdW": 323.0}, {"member": "RhCp(CO)2", "note": "With shared crowding, 498 K. The precursor's carbon has no sink in the model's main runs, so any that stays shuts the face, and limits the growth by assumption. A lack of deposition by the precursor alone, or a window's upper end, is therefore no sign that it's stable. In the other limit, if its carbon can also become graphite with no barrier, which may be too easy, the precursor alone first goes on depositing at 475 °C in rev-vdW-DF2.", "rev-vdW-DF2": 423.0, "r²SCAN+rVV10": 398.0, "optB88-vdW": 473.0, "RPBE": 523.0}, {"member": "[RhCl(CO)2]2", "note": "None up to 923 K in rev-vdW-DF2, r²SCAN+rVV10, optB88-vdW and RPBE. Any metal from the precursor by itself grows at this compound face's rates, though it would soon cover the face, so such growth may be false. The precursor's carbon has no sink in the model's main runs, so any that stays shuts the face, and limits the growth by assumption. A lack of deposition by the precursor alone, or a window's upper end, is therefore no sign that it's stable. In the other limit, if its carbon can also become graphite with no barrier, which may be too easy, the precursor alone first goes on depositing at 250 °C in rev-vdW-DF2. RhCl3 (which is assumed to be as volatile as RhI3) leaves as fast as its vapour pressure in the model allows at 475 to 575 °C in rev-vdW-DF2; 550 to 650 °C in r²SCAN+rVV10; 525 to 600 °C in optB88-vdW. That rate is an upper bound, and the pressure can be several powers of ten off, so any etching, onset or end of growth there is unsure."}], "agreement": {"all methods but RPBE": {"on_each_member's_sign": {"agree": 7, "disagree": 0}, "on_each_pair's_order": {"agree": 7, "disagree": 1, "too_close_to_tell": 13}}, "all methods": {"on_each_member's_sign": {"agree": 7, "disagree": 0}, "on_each_pair's_order": {"agree": 7, "disagree": 1, "too_close_to_tell": 13}}, "r²SCAN+rVV10 against rev-vdW-DF2": {"on_each_member's_sign": {"agree": 7, "disagree": 0}, "on_each_pair's_order": {"agree": 8, "disagree": 0, "too_close_to_tell": 13}, "mean_difference": 7.14, "mean_absolute_difference_as_percent_of_the_mean_size": 7.7, "mean_absolute_difference_in_changes_between_members_as_percent_of_their_mean_size": 84.6}, "optB88-vdW against rev-vdW-DF2": {"on_each_member's_sign": {"agree": 7, "disagree": 0}, "on_each_pair's_order": {"agree": 12, "disagree": 0, "too_close_to_tell": 9}, "mean_difference": 0.0, "mean_absolute_difference_as_percent_of_the_mean_size": 5.8, "mean_absolute_difference_in_changes_between_members_as_percent_of_their_mean_size": 61.5}, "RPBE against rev-vdW-DF2": {"on_each_member's_sign": {"agree": 4, "disagree": 0}, "on_each_pair's_order": {"agree": 4, "disagree": 0, "too_close_to_tell": 2}, "mean_difference": 106.0, "mean_absolute_difference_as_percent_of_the_mean_size": 26.7, "mean_absolute_difference_in_changes_between_members_as_percent_of_their_mean_size": 268.7}}}, {"quantity": "the lowest temperature at which the precursor by itself goes on depositing if its carbon can also become graphite with no barrier, in K", "methods_and_checks": ["Our own mean-field simulations of thermal ALD on one face of the film, every 25 °C from 50 to 650 °C, with rate constants from plane-wave DFT: rev-vdW-DF2's structures and vibrations, and each functional's single points. The model has only the film's own surface and buries free carbon only where a quantity says so, so it can miss the decomposition that ends a real window. It assumes that by-products never return, so that an uphill cycle can run, that a dose of Si or B limits itself, and that just one layer of a compound film can react in a cycle, and mixes freely. It also assumes that H and a co-reactant's own species don't crowd the precursor's, though in DFT's layers they do. Many windows rest on that, so a note gives rev-vdW-DF2's value with shared crowding where it differs. Each cycle has its own list of steps, whose choice can change a carbon-bearing precursor's growth hundreds of times, and decide whether there is any. A full layer can jam, since a step's products need their whole size in it, which can give a false lack of growth. Growth can be very sensitive to those sizes: making one residue 7% smaller cut one cycle's a hundredfold, and giving fragments that differ only in H their own sizes, in place of one, moved some onsets by over 200 K, in several functionals alike. Growth counts as the film's where it's near its composition, the precursor doesn't go on depositing with its residues, and no one foreign solid stays favoured, with over one atom a nm² of its foreign elements on the face, through all the doses (in unlimited growth, the precursor's) of the last cycle, or of most of the last ones where they swing. One usually is after some dose, so a real film may be impure. Growth doesn't count as self-limited where a longer dose of the precursor, or of a co-reactant with Al or Zn, was found to raise the deposit steeply, to several layers. All four functionals put every checked deposition from a halide, a carbonyl or RuO4 too far uphill, by about half of its enthalpy's mean size, so a lack of growth, or etching, may be false even where they agree. This model missed our pass mark against published processes (70% of each outcome right, and temperatures within 50 K, better than guessing their median and 75% in order). So did an earlier version, whose cases guided its changes. It ran at its own doses, on flat faces, and is fitted to no case, but wasn't built blind to any. Growth counted, self-limited or not, at any temperature that the paper tried, unless one foreign solid stayed favoured. The figures are rev-vdW-DF2's. Its new cases are too few for a pass. Of 6 processes that grew the metal, it grew it in 3, but all of those are just old cases with one more dose. In 6 that grew an oxide or a nitride, it grew no metal, but nothing else either. For 7 precursors, its temperatures of decomposition were a mean 219 K from the published ones (42% of the absolute temperature; +162 K with its sign), or 120 K (23%; +40 K) if their carbon can become graphite, against 85 K for guessing their median. Many of the published ones are only upper bounds, and one is disputed. On the old cases, which are no test of the changes, it grew the metal in 19 of the 24 that did (RPBE in 4, and rev-vdW-DF2 in 2 if every adsorbate crowds every other), and wrongly in 3 of the 11 that didn't. It was off by 78 K (16%; +58 K) in 18 lowest reported temperatures of growth, against 47 K for guessing, and by 267 K (50%; +255 K) in 8 of decomposition, or 126 K (24%; +37 K) with graphite, against 86 K. Temperatures outside 50 to 650 °C count as those ends, and without graphite 9 of the 15 precursors didn't decompose below 650 °C. Most of the processes that grew the metal burn the ligands of Ru, Rh or Ir, and none confirms the model's growth from a chloride, or of a silicide or an aluminide. The model also missed our pass mark on published processes for Co, Cu, Ni, Pt, W and four nitrides, with no silicide or aluminide among them. They were listed beforehand, but the model was then changed after runs on closely related cycles, and a few weren't calculated. In rev-vdW-DF2 it grew the metal in 13 of 15 that did (7 if every adsorbate crowds every other, and 4 in RPBE), though two of those were only a Cu precursor's own decomposition. The count stayed at 13 until more of nitrogen's steps were added, which made it 14, but that came after these results had been seen, so the gain is no test. It grew the metal in just 2 of 12 more that had been set aside as poorer tests. It grew a conducting nitride in 2 of 10 that did, and only from 450 °C. Of 28 that gave an oxide, another nitride or nothing, it wrongly grew the conductor in 11 (4 with that crowding), and nothing in 14. With O₂ or O₃ as the only co-reactant, all 12 processes of Co, Cu, Ni and W really gave oxides, but it gave the metal in 7. It was off by a mean 122 K (23% of the absolute temperature; +89 K with its sign) in 11 lowest reported temperatures of growth, most of all on the nitrides, against 79 K for guessing their median. In 11 temperatures of decomposition, many only bounds and none on Cu or Ni, it was off by 264 K (51%; +264 K), or 135 K (26%; +84 K) with graphite, against 66 K. Those figures count as 650 °C the 2 that didn't grow below that, and the 7 that didn't decompose (1 with graphite)."], "members": [{"member": "Rh(C2H4)2Cp", "note": "No temperature can be given in RPBE. The precursor's carbon has no sink in the model's main runs, so any that stays shuts the face, and limits the growth by assumption. A lack of deposition by the precursor alone, or a window's upper end, is therefore no sign that it's stable. In the other limit, if its carbon can also become graphite with no barrier, which may be too easy, the precursor alone first goes on depositing at 425 °C in rev-vdW-DF2.", "rev-vdW-DF2": 698.0, "r²SCAN+rVV10": 723.0, "optB88-vdW": 723.0}, {"member": "Rh(CH2CHCH2)(CO)2", "note": "With shared crowding, 623 K. The precursor's carbon has no sink in the model's main runs, so any that stays shuts the face, and limits the growth by assumption. A lack of deposition by the precursor alone, or a window's upper end, is therefore no sign that it's stable. In the other limit, if its carbon can also become graphite with no barrier, which may be too easy, the precursor alone first goes on depositing at 375 °C in rev-vdW-DF2.", "rev-vdW-DF2": 648.0, "r²SCAN+rVV10": 723.0, "optB88-vdW": 648.0, "RPBE": 623.0}, {"member": "Rh(CH2CHCH2)3", "note": "No temperature can be given in RPBE. With shared crowding, 573 K. The precursor's carbon has no sink in the model's main runs, so any that stays shuts the face, and limits the growth by assumption. A lack of deposition by the precursor alone, or a window's upper end, is therefore no sign that it's stable. In the other limit, if its carbon can also become graphite with no barrier, which may be too easy, the precursor alone first goes on depositing at 325 °C in rev-vdW-DF2.", "rev-vdW-DF2": 598.0, "r²SCAN+rVV10": 648.0, "optB88-vdW": 573.0}, {"member": "Rh(Me-amd)(CO)2", "note": "Any metal from the precursor by itself grows at this compound face's rates, though it would soon cover the face, so such growth may be false. As the precursor lands, a ligand already lets go of much of its hold on the metal, so its binding includes that, and its first barriers aren't those of the whole molecule. Whether a search finds such a form is partly chance, and can make similar precursors' binding differ by over 2 eV. The precursor's carbon has no sink in the model's main runs, so any that stays shuts the face, and limits the growth by assumption. A lack of deposition by the precursor alone, or a window's upper end, is therefore no sign that it's stable.", "rev-vdW-DF2": 373.0, "r²SCAN+rVV10": 373.0, "optB88-vdW": 348.0, "RPBE": 348.0}, {"member": "Rh(acac)(CO)2", "note": "No temperature can be given in rev-vdW-DF2, r²SCAN+rVV10, optB88-vdW and RPBE. The precursor's carbon has no sink in the model's main runs, so any that stays shuts the face, and limits the growth by assumption. A lack of deposition by the precursor alone, or a window's upper end, is therefore no sign that it's stable. In the other limit, if its carbon can also become graphite with no barrier, which may be too easy, the precursor alone still stops up to 650 °C in rev-vdW-DF2. Other residues, or fragments that don't reach bare C, can still shut the face, so that is no sign of stability either. Near or below the simulated amounts of O*, DFT's layers rebuild the face or react, so their saturation is unsure, and a real face may go on reacting."}, {"member": "Rh(acac)3", "note": "No temperature can be given in rev-vdW-DF2, r²SCAN+rVV10, optB88-vdW and RPBE. The precursor's carbon has no sink in the model's main runs, so any that stays shuts the face, and limits the growth by assumption. A lack of deposition by the precursor alone, or a window's upper end, is therefore no sign that it's stable. In the other limit, if its carbon can also become graphite with no barrier, which may be too easy, the precursor alone still stops up to 650 °C in rev-vdW-DF2. Other residues, or fragments that don't reach bare C, can still shut the face, so that is no sign of stability either."}, {"member": "RhCp(CO)2", "note": "With shared crowding, 773 K. The precursor's carbon has no sink in the model's main runs, so any that stays shuts the face, and limits the growth by assumption. A lack of deposition by the precursor alone, or a window's upper end, is therefore no sign that it's stable. In the other limit, if its carbon can also become graphite with no barrier, which may be too easy, the precursor alone first goes on depositing at 475 °C in rev-vdW-DF2.", "rev-vdW-DF2": 748.0, "r²SCAN+rVV10": 748.0, "optB88-vdW": 773.0, "RPBE": 723.0}, {"member": "[RhCl(CO)2]2", "note": "Any metal from the precursor by itself grows at this compound face's rates, though it would soon cover the face, so such growth may be false. The precursor's carbon has no sink in the model's main runs, so any that stays shuts the face, and limits the growth by assumption. A lack of deposition by the precursor alone, or a window's upper end, is therefore no sign that it's stable. In the other limit, if its carbon can also become graphite with no barrier, which may be too easy, the precursor alone first goes on depositing at 250 °C in rev-vdW-DF2. RhCl3 (which is assumed to be as volatile as RhI3) leaves as fast as its vapour pressure in the model allows at 475 to 575 °C in rev-vdW-DF2; 550 to 650 °C in r²SCAN+rVV10; 525 to 600 °C in optB88-vdW. That rate is an upper bound, and the pressure can be several powers of ten off, so any etching, onset or end of growth there is unsure.", "rev-vdW-DF2": 523.0, "r²SCAN+rVV10": 573.0, "optB88-vdW": 548.0, "RPBE": 498.0}], "agreement": {"all methods but RPBE": {"on_each_member's_sign": {"agree": 6, "disagree": 0}, "on_each_pair's_order": {"agree": 11, "disagree": 0, "too_close_to_tell": 4}}, "all methods": {"on_each_member's_sign": {"agree": 6, "disagree": 0}, "on_each_pair's_order": {"agree": 11, "disagree": 0, "too_close_to_tell": 4}}, "r²SCAN+rVV10 against rev-vdW-DF2": {"on_each_member's_sign": {"agree": 6, "disagree": 0}, "on_each_pair's_order": {"agree": 12, "disagree": 0, "too_close_to_tell": 3}, "mean_difference": 33.3, "mean_absolute_difference_as_percent_of_the_mean_size": 5.6, "mean_absolute_difference_in_changes_between_members_as_percent_of_their_mean_size": 22.4}, "optB88-vdW against rev-vdW-DF2": {"on_each_member's_sign": {"agree": 6, "disagree": 0}, "on_each_pair's_order": {"agree": 14, "disagree": 0, "too_close_to_tell": 1}, "mean_difference": 4.17, "mean_absolute_difference_as_percent_of_the_mean_size": 3.5, "mean_absolute_difference_in_changes_between_members_as_percent_of_their_mean_size": 17.3}, "RPBE against rev-vdW-DF2": {"on_each_member's_sign": {"agree": 4, "disagree": 0}, "on_each_pair's_order": {"agree": 6, "disagree": 0}, "mean_absolute_difference_as_percent_of_the_mean_size": 4.4, "mean_absolute_difference_in_changes_between_members_as_percent_of_their_mean_size": 0.0}}}, {"quantity": "the width of the film's window of self-limited growth up to 400 °C, in K (25 for each temperature in it)", "methods_and_checks": ["Our own mean-field simulations of thermal ALD on one face of the film, every 25 °C from 50 to 650 °C, with rate constants from plane-wave DFT: rev-vdW-DF2's structures and vibrations, and each functional's single points. The model has only the film's own surface and buries free carbon only where a quantity says so, so it can miss the decomposition that ends a real window. It assumes that by-products never return, so that an uphill cycle can run, that a dose of Si or B limits itself, and that just one layer of a compound film can react in a cycle, and mixes freely. It also assumes that H and a co-reactant's own species don't crowd the precursor's, though in DFT's layers they do. Many windows rest on that, so a note gives rev-vdW-DF2's value with shared crowding where it differs. Each cycle has its own list of steps, whose choice can change a carbon-bearing precursor's growth hundreds of times, and decide whether there is any. A full layer can jam, since a step's products need their whole size in it, which can give a false lack of growth. Growth can be very sensitive to those sizes: making one residue 7% smaller cut one cycle's a hundredfold, and giving fragments that differ only in H their own sizes, in place of one, moved some onsets by over 200 K, in several functionals alike. Growth counts as the film's where it's near its composition, the precursor doesn't go on depositing with its residues, and no one foreign solid stays favoured, with over one atom a nm² of its foreign elements on the face, through all the doses (in unlimited growth, the precursor's) of the last cycle, or of most of the last ones where they swing. One usually is after some dose, so a real film may be impure. Growth doesn't count as self-limited where a longer dose of the precursor, or of a co-reactant with Al or Zn, was found to raise the deposit steeply, to several layers. All four functionals put every checked deposition from a halide, a carbonyl or RuO4 too far uphill, by about half of its enthalpy's mean size, so a lack of growth, or etching, may be false even where they agree. This model missed our pass mark against published processes (70% of each outcome right, and temperatures within 50 K, better than guessing their median and 75% in order). So did an earlier version, whose cases guided its changes. It ran at its own doses, on flat faces, and is fitted to no case, but wasn't built blind to any. Growth counted, self-limited or not, at any temperature that the paper tried, unless one foreign solid stayed favoured. The figures are rev-vdW-DF2's. Its new cases are too few for a pass. Of 6 processes that grew the metal, it grew it in 3, but all of those are just old cases with one more dose. In 6 that grew an oxide or a nitride, it grew no metal, but nothing else either. For 7 precursors, its temperatures of decomposition were a mean 219 K from the published ones (42% of the absolute temperature; +162 K with its sign), or 120 K (23%; +40 K) if their carbon can become graphite, against 85 K for guessing their median. Many of the published ones are only upper bounds, and one is disputed. On the old cases, which are no test of the changes, it grew the metal in 19 of the 24 that did (RPBE in 4, and rev-vdW-DF2 in 2 if every adsorbate crowds every other), and wrongly in 3 of the 11 that didn't. It was off by 78 K (16%; +58 K) in 18 lowest reported temperatures of growth, against 47 K for guessing, and by 267 K (50%; +255 K) in 8 of decomposition, or 126 K (24%; +37 K) with graphite, against 86 K. Temperatures outside 50 to 650 °C count as those ends, and without graphite 9 of the 15 precursors didn't decompose below 650 °C. Most of the processes that grew the metal burn the ligands of Ru, Rh or Ir, and none confirms the model's growth from a chloride, or of a silicide or an aluminide. The model also missed our pass mark on published processes for Co, Cu, Ni, Pt, W and four nitrides, with no silicide or aluminide among them. They were listed beforehand, but the model was then changed after runs on closely related cycles, and a few weren't calculated. In rev-vdW-DF2 it grew the metal in 13 of 15 that did (7 if every adsorbate crowds every other, and 4 in RPBE), though two of those were only a Cu precursor's own decomposition. The count stayed at 13 until more of nitrogen's steps were added, which made it 14, but that came after these results had been seen, so the gain is no test. It grew the metal in just 2 of 12 more that had been set aside as poorer tests. It grew a conducting nitride in 2 of 10 that did, and only from 450 °C. Of 28 that gave an oxide, another nitride or nothing, it wrongly grew the conductor in 11 (4 with that crowding), and nothing in 14. With O₂ or O₃ as the only co-reactant, all 12 processes of Co, Cu, Ni and W really gave oxides, but it gave the metal in 7. It was off by a mean 122 K (23% of the absolute temperature; +89 K with its sign) in 11 lowest reported temperatures of growth, most of all on the nitrides, against 79 K for guessing their median. In 11 temperatures of decomposition, many only bounds and none on Cu or Ni, it was off by 264 K (51%; +264 K), or 135 K (26%; +84 K) with graphite, against 66 K. Those figures count as 650 °C the 2 that didn't grow below that, and the 7 that didn't decompose (1 with graphite)."], "members": [{"member": "Rh(C2H4)2Cp", "note": "At 275 °C rev-vdW-DF2 favours solid C after Rh(C2H4)2Cp, by 0.49 eV an atom; and C after Al(N(CH3)2)3, by 1.18 eV an atom. The model keeps such atoms on top, for another dose to remove, so a real film may be less pure, or that solid. The precursor's carbon has no sink in the model's main runs, so any that stays shuts the face, and limits the growth by assumption. A lack of deposition by the precursor alone, or a window's upper end, is therefore no sign that it's stable. In the other limit, if its carbon can also become graphite with no barrier, which may be too easy, the precursor alone first goes on depositing at 425 °C in rev-vdW-DF2.", "RPBE": 0.0}, {"member": "Rh(CH2CHCH2)(CO)2", "note": "At 350 °C rev-vdW-DF2 favours solid C after Rh(CH2CHCH2)(CO)2, by 1.91 eV an atom; and C after Al(N(CH3)2)3, by 1.48 eV an atom. The model keeps such atoms on top, for another dose to remove, so a real film may be less pure, or that solid. The precursor's carbon has no sink in the model's main runs, so any that stays shuts the face, and limits the growth by assumption. A lack of deposition by the precursor alone, or a window's upper end, is therefore no sign that it's stable. In the other limit, if its carbon can also become graphite with no barrier, which may be too easy, the precursor alone first goes on depositing at 375 °C in rev-vdW-DF2. At 225 and 375 °C in rev-vdW-DF2; 75 °C in optB88-vdW the cycles don't settle, but swing, and their mean is given. Such swings need the model's uniform layer, and may not be real. In rev-vdW-DF2 at 400 °C a dose converts or removes nearly all of the main solid in the one layer within reach, so with a deeper reach it might go on.", "rev-vdW-DF2": 50.0}, {"member": "Rh(CH2CHCH2)3", "note": "With shared crowding, 175 K. The precursor's own deposition leaves 75 K of rev-vdW-DF2's window if its carbon can also become graphite with no barrier. At 300 °C rev-vdW-DF2 favours solid C after Rh(CH2CHCH2)3, by 1.25 eV an atom; and C after Al(N(CH3)2)3, by 1.58 eV an atom. The model keeps such atoms on top, for another dose to remove, so a real film may be less pure, or that solid. The precursor's carbon has no sink in the model's main runs, so any that stays shuts the face, and limits the growth by assumption. A lack of deposition by the precursor alone, or a window's upper end, is therefore no sign that it's stable. In the other limit, if its carbon can also become graphite with no barrier, which may be too easy, the precursor alone first goes on depositing at 325 °C in rev-vdW-DF2. In rev-vdW-DF2 at 350 °C a dose converts or removes nearly all of the main solid in the one layer within reach, so with a deeper reach it might go on.", "RPBE": 0.0}, {"member": "Rh(Me-amd)(CO)2", "note": "Any metal from the precursor by itself grows at this compound face's rates, though it would soon cover the face, so such growth may be false. As the precursor lands, a ligand already lets go of much of its hold on the metal, so its binding includes that, and its first barriers aren't those of the whole molecule. Whether a search finds such a form is partly chance, and can make similar precursors' binding differ by over 2 eV. The precursor's carbon has no sink in the model's main runs, so any that stays shuts the face, and limits the growth by assumption. A lack of deposition by the precursor alone, or a window's upper end, is therefore no sign that it's stable.", "rev-vdW-DF2": 0.0, "r²SCAN+rVV10": 0.0, "optB88-vdW": 0.0, "RPBE": 0.0}, {"member": "Rh(acac)(CO)2", "note": "The precursor's carbon has no sink in the model's main runs, so any that stays shuts the face, and limits the growth by assumption. A lack of deposition by the precursor alone, or a window's upper end, is therefore no sign that it's stable. In the other limit, if its carbon can also become graphite with no barrier, which may be too easy, the precursor alone still stops up to 650 °C in rev-vdW-DF2. Other residues, or fragments that don't reach bare C, can still shut the face, so that is no sign of stability either. At 325 to 400 °C in rev-vdW-DF2; 200 to 225 and 325 to 400 °C in r²SCAN+rVV10 the cycles don't settle, but swing, and their mean is given. Such swings need the model's uniform layer, and may not be real. In rev-vdW-DF2 at 400 °C a dose converts or removes nearly all of the main solid in the one layer within reach, so with a deeper reach it might go on. Near or below the simulated amounts of O*, DFT's layers rebuild the face or react, so their saturation is unsure, and a real face may go on reacting.", "rev-vdW-DF2": 0.0, "r²SCAN+rVV10": 0.0, "optB88-vdW": 0.0, "RPBE": 0.0}, {"member": "Rh(acac)3", "note": "The precursor's carbon has no sink in the model's main runs, so any that stays shuts the face, and limits the growth by assumption. A lack of deposition by the precursor alone, or a window's upper end, is therefore no sign that it's stable. In the other limit, if its carbon can also become graphite with no barrier, which may be too easy, the precursor alone still stops up to 650 °C in rev-vdW-DF2. Other residues, or fragments that don't reach bare C, can still shut the face, so that is no sign of stability either.", "rev-vdW-DF2": 0.0, "r²SCAN+rVV10": 0.0, "optB88-vdW": 0.0, "RPBE": 0.0}, {"member": "RhCl3", "note": "With shared crowding, 0 K. The model keeps such atoms on top, for another dose to remove, so a real film may be less pure, or that solid. Any metal from the precursor by itself grows at this compound face's rates, though it would soon cover the face, so such growth may be false. In rev-vdW-DF2, if it is as volatile as RhI3, RhCl3's dose is over 10,000 times its vapour pressure at 50 to 575 °C, so it would probably just condense there. The model doesn't let it, so any growth there may be false. Such swings need the model's uniform layer, and may not be real. Near or below the simulated amounts of Cl*, DFT's layers rebuild the face or react, so their saturation is unsure, and a real face may go on reacting.", "r²SCAN+rVV10": 0.0, "optB88-vdW": 0.0, "RPBE": 0.0}, {"member": "RhCp(CO)2", "note": "With shared crowding, 0 K. At 275 °C, in most or all of the last cycles, rev-vdW-DF2 favours solid C after RhCp(CO)2, by 0.81 eV an atom; and C after Al(N(CH3)2)3, by 1.04 eV an atom. The model keeps such atoms on top, for another dose to remove, so a real film may be less pure, or that solid. The precursor's carbon has no sink in the model's main runs, so any that stays shuts the face, and limits the growth by assumption. A lack of deposition by the precursor alone, or a window's upper end, is therefore no sign that it's stable. In the other limit, if its carbon can also become graphite with no barrier, which may be too easy, the precursor alone first goes on depositing at 475 °C in rev-vdW-DF2. Such swings need the model's uniform layer, and may not be real. In rev-vdW-DF2 at 375 to 400 °C a dose converts or removes nearly all of the main solid in the one layer within reach, so with a deeper reach it might go on.", "RPBE": 0.0}, {"member": "RhF6", "note": "That rate is an upper bound, and the pressure can be several powers of ten off, so any etching, onset or end of growth there is unsure. At 350 to 375 °C in rev-vdW-DF2; 375 to 400 °C in r²SCAN+rVV10; 375 to 400 °C in optB88-vdW the cycles don't settle, but swing, and their mean is given. Such swings need the model's uniform layer, and may not be real. In rev-vdW-DF2 at 350 to 400 °C a dose converts or removes nearly all of the main solid in the one layer within reach, so with a deeper reach it might go on. Near or below the simulated amounts of F*, DFT's layers rebuild the face or react, so their saturation is unsure, and a real face may go on reacting.", "rev-vdW-DF2": 0.0, "RPBE": 0.0}, {"member": "RhH(PF3)4", "note": "Any metal from the precursor by itself grows at this compound face's rates, though it would soon cover the face, so such growth may be false. AlF or AlF3 leaves as fast as its vapour pressure in the model allows at 375 °C in rev-vdW-DF2; 425 to 475 °C in r²SCAN+rVV10; 425 °C in optB88-vdW. That rate is an upper bound, and the pressure can be several powers of ten off, so any etching, onset or end of growth there is unsure.", "rev-vdW-DF2": 0.0, "r²SCAN+rVV10": 0.0, "optB88-vdW": 0.0, "RPBE": 0.0}, {"member": "[RhCl(CO)2]2", "note": "With shared crowding, 50 K. At 250 °C rev-vdW-DF2 favours solid C after [RhCl(CO)2]2, by 1.90 eV an atom; and C after Al(N(CH3)2)3, by 1.45 eV an atom. The model keeps such atoms on top, for another dose to remove, so a real film may be less pure, or that solid. Any metal from the precursor by itself grows at this compound face's rates, though it would soon cover the face, so such growth may be false. The precursor's carbon has no sink in the model's main runs, so any that stays shuts the face, and limits the growth by assumption. A lack of deposition by the precursor alone, or a window's upper end, is therefore no sign that it's stable. In the other limit, if its carbon can also become graphite with no barrier, which may be too easy, the precursor alone first goes on depositing at 250 °C in rev-vdW-DF2. RhCl3 (which is assumed to be as volatile as RhI3) leaves as fast as its vapour pressure in the model allows at 475 to 575 °C in rev-vdW-DF2; 550 to 650 °C in r²SCAN+rVV10; 525 to 600 °C in optB88-vdW. That rate is an upper bound, and the pressure can be several powers of ten off, so any etching, onset or end of growth there is unsure. Such swings need the model's uniform layer, and may not be real. In rev-vdW-DF2 at 325 to 400 °C a dose converts or removes nearly all of the main solid in the one layer within reach, so with a deeper reach it might go on.", "RPBE": 0.0}, {"member": "[RhCl(PF3)2]2", "note": "With shared crowding, 25 K. At 275 °C rev-vdW-DF2 favours solid Rh2P after [RhCl(PF3)2]2, by 0.67 eV an atom; and C after Al(N(CH3)2)3, by 1.48 eV an atom; and AlP after H2, by 0.10 eV an atom. The model keeps such atoms on top, for another dose to remove, so a real film may be less pure, or that solid. Any metal from the precursor by itself grows at this compound face's rates, though it would soon cover the face, so such growth may be false. AlCl3 or AlF3 leaves as fast as its vapour pressure in the model allows at 50 and 500 to 575 °C in r²SCAN+rVV10; 425 to 450 °C in optB88-vdW. That rate is an upper bound, and the pressure can be several powers of ten off, so any etching, onset or end of growth there is unsure. At 175 °C in rev-vdW-DF2; 175 to 200 °C in r²SCAN+rVV10; 175 °C in optB88-vdW; 375 °C in RPBE the cycles don't settle, but swing, and their mean is given. Such swings need the model's uniform layer, and may not be real. In rev-vdW-DF2 at 325 to 400 °C a dose converts or removes nearly all of the main solid in the one layer within reach, so with a deeper reach it might go on.", "optB88-vdW": 0.0}]}]}